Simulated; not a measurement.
{"material": "C2/m Ga₂O₃(100) on P4/nmm TmOI(001)", "family": "junctions of semiconductors and insulators", "design": {"substrate": "TmOI", "film": "Ga2O3", "fit": 1}, "method": "One abrupt interface between two stoichiometric slabs in vacuum, at 0 K, with the film strained to the substrate. Indices are on the axes of each space group's standard setting. Each crystal was relaxed beforehand in r²SCAN+rVV10 in VASP. The learned potential PET-MAD ranked its faces and endings, and with D3 chose the arrangement, and but for magnetic metals and some other magnets set the film's thinning and inner displacements and each slab's far face, which DFT holds as they are. r²SCAN+rVV10 in our DFT code (PAW, 480 eV, dipole correction) relaxed up to 6 Å on each side of the interface, and the same atoms of each slab alone, for up to three pairs of endings. The values are those of the pair with the highest work of separation less the cost of its two cuts, which is the potential's less what the bare slabs gain in DFT. Band edges are those of the unstrained bulk crystals in HSE06, plus any spin–orbit shift from r²SCAN in VASP, lined up by the atoms' potentials in each slab's middle, and followed to the interface along any field there.", "check_against_measurements": {"summary": "The valence offsets were compared with published measurements on 103 pairs, whatever face was measured, and the conduction offsets on 40, many of them derived from measured gaps. They were 0.91 and 0.93 eV off (root mean square). Half of the valence offsets were within 0.38 eV, but 19 missed by over 1 eV, and the worst by 3.9 eV. Sorted afterwards, those with a face that is said to be made neutral by a partly filled plane, or with a warning of a field, did no better than predicting no change, and those with a gap of over 6 eV were about 1.2 eV off. The work and the dipole are unchecked. About a fifth of the library was added after this comparison: most of its magnets, ordered alloys and semimetals, every crystal of over 24 atoms, and those with Pr, Nd or a noble gas.", "properties": {"valence offset": {"bar": "missed, with a mean error in a change of 0.92 eV, against a bar of 0.35 and 1.76 for predicting no change", "least_change_taken_as_resolved": "0.95 eV"}, "conduction offset": {"bar": "missed, with a mean error in a change of 0.70 eV, against a bar of 0.35 and 1.42 for predicting no change", "least_change_taken_as_resolved": "0.95 eV"}}}, "known_limit": "Where our DFT code holds a lanthanide's 4f shell in the core, it uses pslibrary's PAW files with an added f projector. That projector was set by agreement with VASP, so a repeat in VASP isn't wholly independent. Our DFT code often warns that a k-mesh, which is shifted off Γ, lacks the crystal's symmetry. For 107 bulk crystals with that warning, the HSE06 gaps were within 0.1 eV of VASP's. Its effect on the slabs is untested.", "warnings": ["The 4f electrons of Tm are held in the core, as for a trivalent atom, by pslibrary's PAW files with an added f projector that was set by agreement with VASP.", "Nothing tests how far the two crystals would react in time, or whether this interface could be grown. Other faces, endings or oxygen contents can give very different values."], "substrate": {"formula": "TmOI", "space_group": "P4/nmm", "lattice_lengths_A": [3.853, 3.853, 9.14], "face": "(001)", "cells_in_the_ending": 1, "outer_planes_before_relaxing": "I, Tm at 1.9 Å, O₂ at 3.0 Å", "on_the_relaxed_bare_face": "each element's outermost atom lies at a depth of 0.0 Å for I, 1.9 Å for Tm and 2.9 Å for O", "hse06_gap_eV": 4.01, "r2scan_rvv10_gap_without_spin_orbit_coupling_eV": 3.72, "spin_orbit_coupling_included": true, "bare_ionisation_energy_eV": 6.48, "bare_electron_affinity_eV": 2.47}, "film": {"formula": "Ga2O3", "space_group": "C2/m", "lattice_lengths_A": [12.235, 3.04, 5.807], "face": "(100)", "cells_in_the_ending": 1, "outer_planes_before_relaxing": "GaO₂, Ga at 1.0 Å, O₂ at 2.1 Å", "on_the_relaxed_bare_face": "each element's outermost atom lies at a depth of 0.0 Å for O and 0.3 Å for Ga", "note": "The lattice lengths are the unstrained crystal's, and the bare levels the strained film's.", "hse06_gap_eV": 4.17, "r2scan_rvv10_gap_without_spin_orbit_coupling_eV": 2.97, "spin_orbit_coupling_included": true, "bare_ionisation_energy_eV": 8.09, "bare_electron_affinity_eV": 3.92}, "fit": "4 cells of Ga₂O₃(100) on 5 of TmOI(001), with [021] along [120], in 74.2 Å² and 220 atoms; the film is strained by +4.9% and +0.2% in the plane and −2.9% along its normal", "values": {"valence_offset_eV": -1.44, "conduction_offset_eV": -1.29, "work_of_separation_J_per_m2": 0.27, "shortest_distance_across_A": 3.45, "interface_dipole_eV": 0.16, "alignment": "staggered (type II), with the lower conduction edge in Ga₂O₃ and the higher valence edge in TmOI"}, "standard_errors": {}, "definitions": {"valence_offset_eV": "The film's valence edge less the substrate's.", "conduction_offset_eV": "The film's conduction edge less the substrate's.", "work_of_separation_J_per_m2": "The energy to part the interface into two relaxed slabs, with the film still strained.", "shortest_distance_across_A": "The shortest distance between an atom of the substrate and one of the film.", "interface_dipole_eV": "How far joining raises the film's levels against the substrate's, from where a common vacuum level puts them."}, "search": ["the learned potential PET-MAD, with D3's dispersion, relaxed 32 placings, and has a work of separation of 0.26 J/m² for this one", "TmOI ends, before relaxing and in one cell of its face, in I, Tm at 1.9 Å, O₂ at 3.0 Å", "Ga₂O₃ ends, before relaxing and in one cell of its face, in GaO₂, Ga at 1.0 Å, O₂ at 2.1 Å", "the potential has no spin, and was given Y in place of Tm"], "other_endings": [], "bonding": "shortest distance across 3.45 Å (O–I, the film's atom first); contacts within 1.17 times their covalent radii and 0.7 Å of both atoms' shortest: none", "structure": {"cell_A": [[3.853, 7.705, 0.0], [-7.705, 3.853, 0.0], [0.0, 0.0, 53.76]], "symbols": "I Tm O O Tm I I Tm O O Tm I I Tm O O Tm I I Tm O O Tm I I Tm O O Tm I I Tm O O Tm I I Tm O O Tm I I Tm O O Tm I I Tm O O Tm I I Tm O O Tm I O O Ga Ga O O Ga Ga O O O O Ga Ga O O Ga Ga O O O O Ga Ga O O Ga Ga O O O O Ga Ga O O Ga Ga O O O O Ga Ga O O Ga Ga O O O O Ga Ga O O Ga Ga O O O O Ga Ga O O Ga Ga O O O O Ga Ga O O Ga Ga O O O O Ga Ga O O Ga Ga O O O O Ga Ga O O Ga Ga O O O O Ga Ga O O Ga Ga O O O O Ga Ga O O Ga Ga O O O O Ga Ga O O Ga Ga O O O O Ga Ga O O Ga Ga O O O O Ga Ga O O Ga Ga O O O O Ga Ga O O Ga Ga O O", "substrate_atoms": 60, "positions_from_the_learned_potential_A": [[-1.93, 3.85, 6.99], [-3.85, 5.78, 8.91], [-3.85, 3.85, 10.03], [-1.93, 5.78, 10.03], [-1.93, 3.85, 11.14], [-3.85, 5.78, 13.03], [-1.93, 3.85, 16.27], [-3.86, 5.78, 18.2], [-3.85, 3.85, 19.3], [-1.93, 5.78, 19.3], [-1.93, 3.85, 20.42], [-3.87, 5.79, 22.32], [-1.93, 7.7, 6.99], [-3.85, 9.63, 8.91], [-3.85, 7.7, 10.03], [-1.93, 9.63, 10.03], [-1.93, 7.71, 11.14], [-3.85, 9.63, 13.03], [-1.93, 7.71, 16.27], [-3.85, 9.63, 18.19], [-3.85, 7.71, 19.3], [-1.93, 9.63, 19.3], [-1.93, 7.71, 20.42], [-3.83, 9.65, 22.33], [-5.78, 3.85, 6.99], [0.0, 1.92, 8.91], [-3.85, 11.56, 10.03], [-5.78, 5.78, 10.03], [-5.78, 3.85, 11.14], [-0.0, 1.93, 13.03], [-5.78, 3.85, 16.27], [-0.0, 1.93, 18.19], [-0.0, 0.0, 19.3], [-5.78, 5.78, 19.3], [-5.78, 3.85, 20.42], [-0.02, 1.92, 22.34], [1.93, 3.85, 6.99], [0.0, 5.78, 8.91], [0.0, 3.85, 10.03], [1.93, 5.78, 10.03], [1.93, 3.85, 11.14], [-0.0, 5.78, 13.03], [1.93, 3.85, 16.27], [-0.0, 5.78, 18.2], [-0.0, 3.85, 19.3], [1.93, 5.78, 19.3], [1.92, 3.85, 20.42], [0.01, 5.76, 22.31], [1.93, 7.7, 6.99], [0.0, 9.63, 8.91], [0.0, 7.7, 10.03], [-1.93, 1.92, 10.03], [1.93, 7.71, 11.14], [-0.0, 9.63, 13.03], [1.93, 7.71, 16.27], [-0.0, 9.63, 18.19], [-0.0, 7.71, 19.3], [-1.93, 1.93, 19.3], [1.93, 7.71, 20.42], [0.0, 9.63, 22.33], [-0.92, 4.61, 46.77], [-4.25, 3.5, 46.75], [-5.96, 4.53, 46.5], [-2.58, 4.05, 46.0], [-3.05, 5.5, 44.94], [-0.2, 6.45, 44.61], [-5.47, 3.09, 43.6], [-2.21, 2.57, 43.01], [-3.86, 3.62, 42.86], [-1.31, 4.47, 42.82], [-2.98, 5.51, 41.03], [0.56, 3.51, 40.96], [-1.11, 4.56, 40.87], [-4.58, 4.99, 40.16], [-4.05, 3.57, 39.12], [-1.23, 4.51, 38.97], [-1.66, 5.97, 37.93], [-4.17, 3.51, 37.22], [-5.84, 4.56, 37.13], [-3.26, 5.45, 37.06], [-3.95, 3.59, 35.26], [-1.37, 4.47, 35.19], [-3.04, 5.52, 35.1], [-5.55, 3.07, 34.39], [-5.98, 4.53, 33.35], [-3.16, 5.47, 33.2], [-2.63, 4.04, 32.16], [0.64, 3.51, 31.45], [-1.03, 4.56, 31.36], [-4.23, 3.52, 31.29], [-5.9, 4.56, 29.49], [-2.39, 2.52, 29.44], [-4.04, 3.57, 29.31], [-1.74, 5.95, 28.72], [-1.23, 4.51, 27.71], [-4.16, 3.53, 27.37], [-4.63, 4.98, 26.33], [-1.25, 4.51, 25.83], [-2.96, 5.54, 25.58], [-0.51, 6.37, 25.57], [0.05, 1.72, 46.77], [0.57, 8.31, 46.75], [-1.14, 9.35, 46.5], [-1.62, 1.16, 46.0], [-2.09, 2.61, 44.94], [0.76, 3.56, 44.61], [-0.65, 7.9, 43.6], [2.61, 7.39, 43.01], [0.96, 8.44, 42.86], [-0.35, 1.59, 42.82], [-2.02, 2.62, 41.03], [-6.18, 4.48, 40.96], [-0.15, 1.67, 40.87], [-3.61, 2.1, 40.16], [0.77, 8.38, 39.12], [-0.27, 1.62, 38.97], [-0.7, 3.08, 37.93], [0.65, 8.33, 37.22], [-1.02, 9.38, 37.13], [-2.3, 2.56, 37.06], [0.87, 8.4, 35.26], [-0.41, 1.58, 35.19], [-2.08, 2.64, 35.1], [-0.73, 7.88, 34.39], [-1.16, 9.34, 33.35], [-2.2, 2.58, 33.2], [-1.67, 1.15, 32.16], [-6.1, 4.47, 31.45], [-0.07, 1.67, 31.36], [0.59, 8.34, 31.29], [-1.08, 9.38, 29.5], [2.43, 7.34, 29.44], [0.78, 8.39, 29.31], [-0.78, 3.05, 28.71], [-0.27, 1.63, 27.68], [0.66, 8.36, 27.37], [-3.66, 2.1, 26.31], [-0.29, 1.62, 25.8], [-2.0, 2.66, 25.55], [0.46, 3.48, 25.55], [-2.84, 10.39, 46.77], [1.53, 5.42, 46.75], [-0.18, 6.46, 46.5], [-4.5, 9.83, 46.0], [2.73, 7.42, 44.94], [-5.98, 4.52, 44.61], [0.31, 5.02, 43.6], [-4.13, 8.35, 43.01], [1.92, 5.55, 42.86], [-3.24, 10.25, 42.82], [2.8, 7.44, 41.03], [-1.37, 9.29, 40.96], [-3.04, 10.34, 40.87], [1.2, 6.92, 40.16], [1.73, 5.49, 39.12], [-3.16, 10.29, 38.97], [-7.44, 4.04, 37.93], [1.61, 5.44, 37.22], [-0.06, 6.49, 37.13], [2.52, 7.38, 37.06], [1.83, 5.51, 35.26], [-3.3, 10.25, 35.19], [2.74, 7.45, 35.1], [0.23, 4.99, 34.39], [-0.2, 6.45, 33.35], [2.62, 7.4, 33.2], [-4.56, 9.82, 32.16], [-1.28, 9.29, 31.45], [-2.96, 10.34, 31.36], [1.55, 5.45, 31.29], [-0.11, 6.49, 29.49], [-4.32, 8.3, 29.44], [1.74, 5.51, 29.31], [-7.52, 4.03, 28.7], [-3.16, 10.3, 27.69], [1.62, 5.47, 27.38], [1.16, 6.91, 26.33], [-3.18, 10.28, 25.81], [2.81, 7.46, 25.55], [-6.28, 4.43, 25.53], [-1.88, 7.5, 46.77], [-5.21, 6.38, 46.75], [0.79, 3.57, 46.5], [-3.54, 6.94, 46.0], [-4.02, 8.39, 44.94], [-1.16, 9.34, 44.61], [-6.43, 5.98, 43.6], [-3.17, 5.46, 43.01], [-4.82, 6.51, 42.86], [-2.28, 7.36, 42.82], [-3.94, 8.4, 41.03], [-0.4, 6.4, 40.96], [-2.07, 7.45, 40.87], [-5.54, 7.88, 40.16], [-5.01, 6.46, 39.12], [-2.19, 7.4, 38.97], [-2.63, 8.86, 37.93], [-5.13, 6.4, 37.22], [0.9, 3.6, 37.13], [-4.22, 8.34, 37.06], [-4.91, 6.48, 35.26], [-2.33, 7.36, 35.19], [-4.01, 8.41, 35.1], [-6.51, 5.96, 34.39], [0.76, 3.56, 33.35], [-4.13, 8.36, 33.2], [-3.59, 6.93, 32.16], [-0.32, 6.4, 31.45], [-1.99, 7.45, 31.36], [-5.19, 6.41, 31.29], [0.85, 3.6, 29.49], [-3.35, 5.41, 29.44], [-5.0, 6.46, 29.31], [-2.71, 8.85, 28.72], [-2.19, 7.41, 27.71], [-5.12, 6.42, 27.38], [-5.59, 7.87, 26.34], [-2.22, 7.4, 25.84], [-3.93, 8.42, 25.58], [-1.48, 9.24, 25.54]], "relaxed_positions_A": [[-1.93, 3.85, 6.99], [-3.85, 5.78, 8.91], [-3.85, 3.85, 10.03], [-1.93, 5.78, 10.03], [-1.93, 3.85, 11.14], [-3.85, 5.78, 13.03], [-1.93, 3.85, 16.27], [-3.85, 5.78, 18.18], [-3.85, 3.85, 19.23], [-1.93, 5.78, 19.23], [-1.93, 3.85, 20.29], [-3.87, 5.79, 22.19], [-1.93, 7.7, 6.99], [-3.85, 9.63, 8.91], [-3.85, 7.7, 10.03], [-1.93, 9.63, 10.03], [-1.93, 7.71, 11.14], [-3.85, 9.63, 13.03], [-1.93, 7.71, 16.27], [-3.85, 9.63, 18.17], [-3.85, 7.71, 19.23], [-1.93, 9.63, 19.23], [-1.93, 7.71, 20.29], [-3.83, 9.65, 22.19], [-5.78, 3.85, 6.99], [0.0, 1.92, 8.91], [-3.85, 11.56, 10.03], [-5.78, 5.78, 10.03], [-5.78, 3.85, 11.14], [0.0, 1.93, 13.03], [-5.78, 3.85, 16.27], [-0.0, 1.93, 18.17], [0.0, 0.0, 19.23], [-5.78, 5.78, 19.23], [-5.78, 3.85, 20.29], [-0.02, 1.91, 22.2], [1.93, 3.85, 6.99], [0.0, 5.78, 8.91], [0.0, 3.85, 10.03], [1.93, 5.78, 10.03], [1.93, 3.85, 11.14], [0.0, 5.78, 13.03], [1.93, 3.85, 16.27], [0.0, 5.78, 18.18], [-0.0, 3.85, 19.23], [1.93, 5.78, 19.24], [1.93, 3.85, 20.29], [0.01, 5.76, 22.18], [1.93, 7.7, 6.99], [0.0, 9.63, 8.91], [0.0, 7.7, 10.03], [-1.93, 1.92, 10.03], [1.93, 7.71, 11.14], [0.0, 9.63, 13.03], [1.93, 7.71, 16.27], [-0.0, 9.63, 18.17], [0.0, 7.7, 19.23], [-1.93, 1.93, 19.23], [1.93, 7.71, 20.29], [0.01, 9.63, 22.19], [-0.92, 4.6, 46.71], [-4.25, 3.49, 46.69], [-5.96, 4.53, 46.44], [-2.58, 4.05, 45.94], [-3.06, 5.5, 44.89], [-0.21, 6.45, 44.56], [-5.47, 3.09, 43.55], [-2.21, 2.57, 42.96], [-3.86, 3.62, 42.81], [-1.32, 4.47, 42.76], [-2.98, 5.51, 40.97], [0.55, 3.51, 40.9], [-1.12, 4.56, 40.82], [-4.58, 4.99, 40.1], [-4.05, 3.56, 39.07], [-1.24, 4.51, 38.91], [-1.67, 5.97, 37.87], [-4.17, 3.51, 37.16], [-5.85, 4.56, 37.07], [-3.27, 5.45, 37.0], [-3.95, 3.58, 35.2], [-1.38, 4.47, 35.13], [-3.05, 5.52, 35.05], [-5.55, 3.06, 34.33], [-5.98, 4.53, 33.3], [-3.17, 5.47, 33.14], [-2.64, 4.04, 32.1], [0.64, 3.51, 31.39], [-1.04, 4.56, 31.3], [-4.24, 3.52, 31.23], [-5.9, 4.56, 29.44], [-2.39, 2.52, 29.4], [-4.04, 3.57, 29.26], [-1.75, 5.95, 28.67], [-1.23, 4.51, 27.66], [-4.16, 3.53, 27.33], [-4.63, 4.98, 26.28], [-1.25, 4.51, 25.78], [-2.95, 5.54, 25.55], [-0.51, 6.37, 25.54], [0.04, 1.72, 46.71], [0.56, 8.31, 46.69], [-1.15, 9.35, 46.44], [-1.62, 1.16, 45.94], [-2.1, 2.61, 44.89], [0.76, 3.56, 44.56], [-0.66, 7.9, 43.55], [2.6, 7.38, 42.96], [0.95, 8.44, 42.81], [-0.36, 1.58, 42.76], [-2.02, 2.62, 40.97], [-6.19, 4.47, 40.9], [-0.15, 1.67, 40.82], [-3.62, 2.1, 40.1], [0.76, 8.38, 39.07], [-0.27, 1.62, 38.91], [-0.71, 3.08, 37.87], [0.64, 8.32, 37.16], [-1.03, 9.38, 37.07], [-2.3, 2.56, 37.0], [0.86, 8.4, 35.2], [-0.41, 1.58, 35.13], [-2.09, 2.63, 35.05], [-0.74, 7.88, 34.33], [-1.17, 9.34, 33.3], [-2.21, 2.58, 33.14], [-1.67, 1.15, 32.1], [-6.11, 4.47, 31.39], [-0.07, 1.67, 31.3], [0.58, 8.34, 31.23], [-1.08, 9.38, 29.44], [2.42, 7.34, 29.4], [0.77, 8.39, 29.26], [-0.78, 3.05, 28.66], [-0.27, 1.62, 27.64], [0.67, 8.36, 27.33], [-3.66, 2.1, 26.27], [-0.29, 1.62, 25.75], [-2.0, 2.66, 25.52], [0.46, 3.48, 25.51], [-2.85, 10.38, 46.71], [1.53, 5.42, 46.69], [-0.18, 6.46, 46.44], [-4.51, 9.83, 45.94], [2.72, 7.42, 44.89], [-5.99, 4.52, 44.56], [0.31, 5.01, 43.55], [-4.14, 8.35, 42.96], [1.92, 5.55, 42.81], [-3.25, 10.25, 42.76], [2.79, 7.44, 40.97], [-1.37, 9.29, 40.9], [-3.04, 10.34, 40.82], [1.19, 6.92, 40.1], [1.73, 5.49, 39.07], [-3.16, 10.29, 38.91], [-7.45, 4.04, 37.87], [1.61, 5.43, 37.16], [-0.07, 6.49, 37.07], [2.51, 7.38, 37.0], [1.83, 5.51, 35.2], [-3.3, 10.25, 35.13], [2.73, 7.45, 35.05], [0.23, 4.99, 34.33], [-0.21, 6.45, 33.3], [2.61, 7.4, 33.14], [-4.56, 9.82, 32.1], [-1.29, 9.29, 31.39], [-2.96, 10.34, 31.3], [1.54, 5.45, 31.23], [-0.11, 6.49, 29.44], [-4.32, 8.3, 29.4], [1.73, 5.5, 29.26], [-7.53, 4.03, 28.65], [-3.16, 10.29, 27.65], [1.63, 5.47, 27.33], [1.16, 6.92, 26.28], [-3.18, 10.28, 25.76], [2.82, 7.47, 25.52], [-6.28, 4.43, 25.5], [-1.89, 7.49, 46.71], [-5.22, 6.38, 46.69], [0.78, 3.57, 46.44], [-3.55, 6.94, 45.94], [-4.02, 8.39, 44.89], [-1.17, 9.34, 44.56], [-6.44, 5.98, 43.55], [-3.18, 5.46, 42.96], [-4.83, 6.51, 42.81], [-2.28, 7.36, 42.76], [-3.95, 8.4, 40.97], [-0.41, 6.4, 40.9], [-2.08, 7.45, 40.82], [-5.55, 7.88, 40.1], [-5.02, 6.45, 39.07], [-2.2, 7.4, 38.91], [-2.63, 8.86, 37.87], [-5.14, 6.4, 37.16], [0.9, 3.6, 37.07], [-4.23, 8.34, 37.0], [-4.92, 6.47, 35.2], [-2.34, 7.36, 35.13], [-4.01, 8.41, 35.05], [-6.52, 5.95, 34.33], [0.76, 3.56, 33.3], [-4.13, 8.36, 33.14], [-3.6, 6.93, 32.1], [-0.33, 6.4, 31.39], [-2.0, 7.45, 31.3], [-5.2, 6.41, 31.23], [0.85, 3.6, 29.44], [-3.36, 5.41, 29.4], [-5.01, 6.46, 29.26], [-2.71, 8.85, 28.67], [-2.2, 7.41, 27.67], [-5.12, 6.42, 27.33], [-5.59, 7.87, 26.29], [-2.22, 7.4, 25.79], [-3.92, 8.42, 25.54], [-1.48, 9.25, 25.52]], "largest_force_eV_per_A": 0.031}, "notes_on_the_results": {"warnings": ["In the slab of TmOI, the elements' potentials have shifted from the bulk's by amounts that differ by 0.31 eV, and their mean places its edges."]}, "run_times": ["structure search with the learned potential PET-MAD and D3 (220 atoms): 779 s on 16 vCPUs (AMD EPYC).", "r²SCAN+rVV10 potentials and edges of a bulk crystal in our DFT code, 2 runs (6 to 10 atoms): 6 s each on 16 vCPUs (AMD EPYC).", "HSE06 band edges of a bulk crystal in our DFT code (6 atoms): 29 s on 16 vCPUs (AMD EPYC).", "HSE06 band edges of a bulk crystal in our DFT code (10 atoms): 10 s on 16 vCPUs (AMD EPYC).", "r²SCAN+rVV10 relaxation of a slab in our DFT code, 3 runs (60 to 220 atoms): 37 to 453 s each on 16 vCPUs (AMD EPYC).", "r²SCAN+rVV10 single point of a slab in our DFT code (220 atoms): 548 s on 60 vCPUs (Intel Xeon).", "r²SCAN+rVV10 single point of a slab in our DFT code, 2 runs (60 to 160 atoms): 29 to 203 s each on 16 vCPUs (AMD EPYC, Intel Xeon)."]}